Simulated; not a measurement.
{"film": "amorphous Ga–Zn oxide (Ga:Zn = 2:1)", "defect": "an added O₂ molecule", "series": "O₂ molecules in amorphous Ga–Zn oxide (Ga:Zn = 2:1), from site to site", "method": "Plane-wave PAW DFT in our DFT code, at the one k-point (¼, ¼, ¼) and at the film's own fixed lattice. r²SCAN found the structures, with the middle of a smooth cutoff at 330 eV in the searches and then at 540 eV. HSE06, DD-PBE0 and HISS are single points at those structures, at 510 eV. DD-PBE0 has 1/ε∞ = 0.313 of exact exchange, by the film's calculated ε∞, and HISS is a double range-separated hybrid. An even number of electrons was relaxed without spin, and then tested for a lower magnetic state in r²SCAN, but not in the hybrids. \"HSE06, relaxed\" is no single point, but has each structure converged again in HSE06. At each charge DFT relaxed starting structures about the site. Where a first round of those gave a form of the wanted sort, with an even number of electrons, a learned potential proposed more. The lowest form of that sort was taken, which needn't be the lowest in the cell. Where hops were searched, it then settled, step by step, into any lower minimum that it reaches with its charge kept, either over less than 0.2 eV or, if that minimum is no hop away, by a way no higher than its lowest hop. The film wasn't annealed about it. The two added O stay bonded: as a molecule at 0, a superoxide at −1 and a peroxide at −2. Unlike other even forms, the molecule was relaxed with spin, as a triplet, and has to keep at least 1.4 of its spin of 2 on its own atoms. Two separate added O may lie lower, and so may the charge −4, as two oxide ions. The first starts lay within about 3.5 Å of the chosen O, and were followed wherever they relaxed to. No dispersion correction was added, which would lower a molecule's energy in the film. Its turning and rattling are treated as harmonic vibrations, which is crude in a wide void. A hop moves the defect by over 1.5 Å, or changes which anions are bonded to each other. It keeps its charge all the way, and in r²SCAN has a barrier back of at least 0.15 eV. Ways on which the charge leaves for a band weren't aimed at, and don't count. A hop may only cross the void that it's in, and leaving that can take several times as much, so the lowest doesn't show how mobile it is. It starts beside its cell's widest void, so the barriers to leaving that are probably higher than those between narrower places. Only the triplet's moves to other voids were aimed at, and at most sites only to those in which the molecule has at least 1.6 of its spin. That shuts out narrow voids, and any where it shares its spin with the film's O. A way counts if it keeps 1.4 at every minimum, though it may have less at a saddle. Splitting, or bonding to the film's O as a singlet, may be easier. A hop's barrier is r²SCAN's highest saddle over the start, with no zero-point energy or correction for images. Where it has several, those within 0.1 eV of that one were tested too, and some lower ones, as where its prefactor is large. Its rate adds the waiting time over any of them that lengthens the wait by a quarter or more in some method. An untested one may still be the slowest. A rate is along that one way, and counts no time in any minimum but the start. A hop's end may fall further. A single hop may be undone, so these aren't the activation energies of diffusion. Climbing-image nudged elastic bands (NEBs) ran towards the likeliest neighbouring minima. A saddle was sought at each hump, and any that converged was relaxed down both sides, until saddles, or NEBs with no hump, joined the two ends, or a few rounds had run. The lowest hops found are given, with each sort of end in turn. Rates are from harmonic transition-state theory with quantum modes and no thermal expansion, times Skodje and Truhlar's tunnelling factor for a parabolic barrier. A prefactor is one saddle's rate divided by exp(−barrier/kT), so it includes the zero-point energy, which the barrier leaves out. Every method's rate has r²SCAN's prefactor, in which any other mode within 15 cm⁻¹ of zero counts as 15. The modes are the whole cell's, at the lower cutoff. Structures and charges are r²SCAN's. A way that was still unjoined after a few rounds of NEBs was dropped, unless those put it under every joined hop, in which case more were run. In, Ga and Zn count as bonded to O, F or N within 2.65, 2.35 and 2.5 Å, and to Cl within 0.35 more. Two anions are bonded within 2.1 Å, or 2.3 with Cl. A metal's count of O leaves out an added O₂. Its bond to O is broken or made if it passes that length by 0.15 Å on both sides.", "film's_making": "The film is modelled by 8 cubic, periodic and stoichiometric cells of 168 atoms, with no surface and no hydrogen of their own. A learned potential cooled each from a melt, at 10 K/ps from 1,900 to 700 K, at no pressure. r²SCAN relaxed the cells to zero pressure, though a cube keeps a shear stress of about 1 GPa, and aged them: it put a vacancy (neutral, and +2) or a proton at each O, or a hydride beside each metal atom, relaxed, undid that and relaxed again, and kept any form that was over 0.04 eV lower with no O–O or metal–metal bond. A wider search can still find lower ones. A sputtered or ALD film isn't made so, and its structure may differ.", "known_errors": "At 14 sites of seven such defects in two compositions, r²SCAN's search was repeated with about twice the starts and paths. Two, of F and Cl in an O's place, found lower starts and hadn't ended. Of the others' 14 lowest barriers, eight stayed within 0.05 eV, and six fell, by 3 to 23%, so a lower hop is often missed. Converged again in cells four times as large, in r²SCAN at the lower cutoff, 13 barriers moved by 0.06 eV (root mean square; 4% of their mean), and one of them by about 20%. Another, which moves 26 atoms, didn't converge there. At the same structures, 94 r²SCAN barriers, none of them O₂'s, differed in VASP by 0.05 eV (root mean square; 4% of their mean), and the oxide ion's by 9%. Against the RPA at the same structures, 131 barriers of F, Cl, N₂ and the oxide ion differed by 8% in r²SCAN, 4% in HSE06, 5% in DD-PBE0 and 14% in HISS (root mean squares, over their mean of 1.3 eV). These defects' prefactors weren't tested, and nor was the harmonic approximation.", "lab_check": "We know of no measured barrier or rate that is surely this defect's, so these values are unchecked.", "cell": {"atoms": "Ga48 Zn24 O96", "side_Å": 12.9, "film's_density_g/cm³": 5.08}, "site": "cell 7, site 84, an O that was chosen beside its cell's widest void", "charges": [{"charge": "0", "start": {"it_is": "a triplet O₂ molecule", "bonds": ["O–O at 1.206 Å"], "its_anions": [{"atom": "O", "its_metals_(and_how_many_O_each_has)": "none", "Bader_charge_e": -0.04, "spin": 0.94}, {"atom": "O", "its_metals_(and_how_many_O_each_has)": "none", "Bader_charge_e": -0.04, "spin": 0.95}]}, "other_charges'_lowest_forms,_with_electrons_at_the_conduction_edge": {"−1": {"away_Å": 1.1, "over_this_start,_with_that_move_but_no_barrier_eV": {"r²SCAN": -0.23, "HSE06": -0.4, "DD-PBE0": -0.86, "HISS": -0.58, "HSE06, relaxed": -0.43}}, "−2": {"away_Å": 1.4, "over_this_start,_with_that_move_but_no_barrier_eV": {"r²SCAN": -0.76, "HSE06": -1.31, "DD-PBE0": -2.42, "HISS": -2.17, "HSE06, relaxed": -1.36}}}, "search": "12 relaxations at neighbouring places, 14 NEBs and 9 saddles, some of which may be the same", "hops": [{"hop": "O₂ moves to another place", "its_move_Å": 5.29, "saddles_on_the_way": 3, "film's_change": {"furthest_move": "O by 6.09 Å", "move_over_0.5_Å": "11 O, 3 Ga and 2 Zn", "bonds_broken": "2 Ga–O", "bonds_made": "3 Ga–O and 4 Zn–O"}, "saddle": {"its_unstable_mode_moves_most": "O", "bonds": ["O–O at 1.214 Å"], "its_anions": [{"atom": "O", "its_metals_(and_how_many_O_each_has)": "none", "Bader_charge_e": -0.07, "spin": 0.91}, {"atom": "O", "its_metals_(and_how_many_O_each_has)": "none", "Bader_charge_e": -0.05, "spin": 0.93}], "atoms_within_3.5_Å_of_the_moving_O_xyz": "O 0.00 0.00 0.00; O -0.23 -0.70 -0.97; O 1.93 -1.57 1.01; O -0.96 1.86 -1.73; Zn 0.93 2.34 -1.12; O -2.74 -0.07 0.44; Ga 0.31 -2.56 1.16; O 2.48 1.36 -0.07; O -0.81 -1.51 2.27; Ga -2.43 1.30 -0.81; Ga 2.91 -0.42 -0.11; O 1.27 0.82 -2.54; O -0.37 -3.18 -0.46; Ga -2.46 -0.58 2.16; Ga -0.39 0.88 -3.21", "imaginary_wavenumber_cm⁻¹": 76}, "end": {"it_is": "a triplet O₂ molecule", "bonds": ["O–O at 1.211 Å"], "its_anions": [{"atom": "O", "its_metals_(and_how_many_O_each_has)": "none", "Bader_charge_e": -0.04, "spin": 0.93}, {"atom": "O", "its_metals_(and_how_many_O_each_has)": "none", "Bader_charge_e": -0.06, "spin": 0.93}]}, "end_over_the_start_eV": {"r²SCAN": 1.28, "HSE06": 1.5, "DD-PBE0": 1.6, "HISS": 1.86, "HSE06, relaxed": 1.5}, "barrier_eV": {"r²SCAN": 1.51, "HSE06": 1.74, "DD-PBE0": 1.85, "HISS": 2.13, "HSE06, relaxed": 1.75}, "barrier's_range_across_methods": {"eV": 0.61, "percent_of_their_mean": 34}, "zero-point_change_eV": -0.11, "rates": {"100 °C": {"prefactor_THz": 21.0, "log10_of_the_rate_per_second": {"r²SCAN": -7.1, "HSE06": -10.2, "DD-PBE0": -11.6, "HISS": -15.4, "HSE06, relaxed": -10.3}, "range_in_decades": 8.3}, "250 °C": {"prefactor_THz": 12.0, "log10_of_the_rate_per_second": {"r²SCAN": -1.5, "HSE06": -3.7, "DD-PBE0": -4.7, "HISS": -7.4, "HSE06, relaxed": -3.8}, "range_in_decades": 5.9}, "400 °C": {"prefactor_THz": 8.9, "log10_of_the_rate_per_second": {"r²SCAN": 1.6, "HSE06": -0.1, "DD-PBE0": -0.9, "HISS": -3.0, "HSE06, relaxed": -0.1}, "range_in_decades": 4.6}}, "notes": ["Much of the cell rearranges on the way, so its barrier and prefactor may depend strongly on the cell's size."]}], "barriers_of_the_other_hops_that_were_found,_in_r²SCAN_at_the_lower_cutoff_eV": [2.03, 2.07, 2.53], "notes": ["In r²SCAN, HSE06, DD-PBE0, HISS and relaxed HSE06, another charge's lowest form lies under the top of every hop that was found, so it may sooner change its charge in a film that has free electrons. Doing so in place may take more."]}], "note_on_the_runs": "A run of rough relaxations has up to four, with the time of all and the steps of the longest.", "run_times": ["rough r²SCAN relaxations of a search, in our DFT code, 3 runs (170 atoms): 913 to 2,662 s each on 8 vCPUs (AMD EPYC, AMD EPYC 9755, Intel Xeon).", "rough r²SCAN bands, with their saddles and descents, in our DFT code, 14 runs (170 atoms): 449 to 4,823 s each on 8 vCPUs (AMD EPYC, AMD EPYC 9755, Intel Xeon).", "r²SCAN saddle search and single point, in our DFT code (170 atoms): 814 s on 16 vCPUs (AMD EPYC).", "single points in HSE06, DD-PBE0, HISS, with the search for lower states, in our DFT code, 2 runs (170 atoms): 145 to 197 s each on one H100.", "HSE06 saddle search and single point, in our DFT code (170 atoms): 93 s on one H100.", "r²SCAN relaxation and single point, in our DFT code (170 atoms): 1,169 s on 16 vCPUs (Intel Xeon 6975P-C).", "HSE06 relaxation and single point, in our DFT code (170 atoms): 55 s on one H100.", "the whole cell's rough r²SCAN force constants, by finite differences, in our DFT code, 2 runs (170 atoms): 286 to 290 s each on one H100."]}